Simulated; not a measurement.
{"reaction": "MoCl5 + (CH3)2NNH2 → Mo(CH3N(CH3)NH)Cl4 + HCl", "what": "Protolysis in the gas: the CH3N(CH3)NH of (CH3)2NNH2 takes the place of Cl on Mo, and that leaves with its H.", "about": "One reaction of two uncharged molecules in the gas. The first is a precursor for atomic layer or chemical vapour deposition, a fragment of one or the product of its earlier exchanges, and the other a co-reactant, etchant, by-product or radical that it may meet. Such reactions run where doses overlap, and are only analogues of those on a surface. The reaction was listed by rule, so the same pair may react faster in another way, and its molecules may never have been made. Each is taken as a monomer, though some, such as BH3 and many of Al's, dimerise. Formulas show which atoms are joined, and no multiple bonds.", "method": {"program": "PySCF 2.15.1, in Gaussian basis sets with density fitting. Elements beyond Kr have scalar-relativistic core potentials, and lighter ones no relativity.", "search": "The learned potential OrbMol-v2 searched each molecule's shapes, conformers and spins. It sought the path from random guesses with the bonds half made, and by drawing the free molecules together, and followed each saddle down on both sides. Isomers of one complex are taken to interconvert freely.", "structures": "The lowest few forms of each molecule and the lowest path's saddles were relaxed in ωB97X-D3(BJ), in def2-TZVP with def2-SVP on C and H. So were that path's intermediates, and the reactants' complex and the deepest one where the potential binds them by over 34 kJ/mol, in one whole spin. That functional also gave the harmonic vibrations (by finite differences), the dipoles, the Mayer bond orders and the Hirshfeld charges, whose free atoms are spherical, spin-restricted Hartree–Fock ones.", "energies": "Single points on those structures in def2-TZVPD, with no counterpoise correction. ωB97M-V is the main method, and each molecule has the spin that is lowest in it. Open shells are unrestricted, and so is a singlet saddle, pair's complex or molecule with a partly filled d shell, where ωB97X-D3(BJ) finds that lower. Those states were tested for stability only in that functional, from which the others start. The d⁰ molecules of Cr, Ru and Os were tested too, unless a doubt says otherwise, but are taken as open shells only where all four functionals prefer that by 8 kJ/mol or more, since exact exchange favours it. Other singlet molecules are restricted and untested. r²SCAN has no exact exchange, and usually puts barriers too low. Spin–orbit coupling is left out, but for the levels of free O, OH and halogen atoms, which are from separate first-order PBE0 runs in our DFT code.", "thermal_terms": "Ideal gases at 1 bar, of rigid rotors with unscaled harmonic vibrations, each in one conformer. The entropy of modes under about 100 cm⁻¹ is damped by Grimme's formula. All the methods share these terms.", "rates": "Transition-state theory from the free reactants over each saddle, with Eckart's tunnelling. That is in series with their meeting, as hard spheres 5 Å across, and with the products' parting, by detailed balance with such a meeting (or for a single product, with its falling apart at kT/h). They're forward rates, in the limit of high pressure, with any complex in a steady state. An error of 10 kJ/mol changes one eightfold at 300 °C. The shared entropies' error can be tenfold too, and isn't in the spread."}, "known_errors": ["Against measurements on small molecules, ωB97M-V missed three of our five marks. Its reaction enthalpies are off by 7 kJ/mol on average (8%) in 27 cases with no transition metal, which passed, and by 20 (24%) in 14 with one, which missed. Its 16 rates of abstraction are off threefold on average, which passed. Its 12 other rates are off twentyfold, and their changes between like cases by 106%, which missed. The worst are its only two of transition metals: Ti(NMe2)4 with NH3 is ten million times too slow, for no known reason, and Fe(CO)4 with H2, which changes spin, 20,000 times too fast. Its 20 activation energies are off by 7 kJ/mol (42%), which missed. In that order CCSD(T), which lacks that Ti case, is off by 6%, 16%, elevenfold, eightfold and 21%. Four more cases have no calculated rate. Nearly all the rates are of silanes and germanes, and none is of Mo, W, Ru, Rh or Ir, nor of an exchange between centres, a silylation, an addition to an oxo or a transfer of O.", "In 47 random cases with a rate, most of them small, a separate search from other random starts gave one over ten times higher in 1 (2%), by 300,000 times, and over ten times lower in 2.", "DFT refines only the potential's lowest saddle for a stage, unless that fails. "], "molecules": {"MoCl5": {"spin": "doublet", "reacting_bonds": ["Mo–Cl 2.28 Å, order 1.13"], "charges_e": ["Mo +0.65"], "dipole_D": 1.23, "symmetry_number": 2}, "(CH3)2NNH2": {"spin": "singlet", "reacting_bonds": ["H–N 1.01 Å, order 0.99"], "dipole_D": 1.7, "symmetry_number": 1}, "Mo(CH3N(CH3)NH)Cl4": {"spin": "doublet", "reacting_bonds": ["Mo–N 1.86 Å, order 1.08; summed over that group's 2 donor atoms, 1.65"], "charges_e": ["Mo +0.66"], "dipole_D": 8.4, "symmetry_number": 1}, "HCl": {"spin": "singlet", "reacting_bonds": ["H–Cl 1.28 Å, order 0.99"], "dipole_D": 1.26, "symmetry_number": 1}}, "reaction_enthalpy_at_298_K_kJ_mol": {"ωB97M-V": -79.6, "PW6B95-D3(BJ)": -68.1, "PBE0-D3(BJ)": -68.7, "r²SCAN-D4": -58.1, "range": "21.5 kJ/mol, 31% of their mean size", "signs": "agree"}, "of_which_zero_point_kJ_mol": -12.0, "reaction_entropy_at_298_K_J_mol_K": -29.2, "ωB97M-V_reaction_free_energy_at_1_bar_kJ_mol": {"100 °C": -68.4, "200 °C": -65.4, "300 °C": -62.6, "400 °C": -59.9}, "paths": [{"whole_spin": "doublet", "tries": 176, "path": "The lowest found. A lower one may exist.", "stages": [{"saddle_between": "the reactants' complex and the products' complex, by descents on the potential, whose saddle is like this one", "imaginary_mode_cm-1": "1042i", "enthalpy_over_the_free_reactants_at_298_K_kJ_mol": {"ωB97M-V": -50.6, "PW6B95-D3(BJ)": -46.6, "PBE0-D3(BJ)": -52.8, "r²SCAN-D4": -56.2, "range": "9.6 kJ/mol, 19% of their mean size", "signs": "agree"}, "of_which_zero_point_kJ_mol": -6.1, "entropy_at_298_K_J_mol_K": -200.4, "parting": ["Mo–Cl 2.68 Å, order 0.57", "H–N 1.32 Å, order 0.32"], "forming": ["Mo–N 2.09 Å, order 0.74; summed over that group's 2 donor atoms, 1.21", "H–Cl 1.51 Å, order 0.58"], "charge_on_the_first_reactants_atoms_e": -0.36, "spin_on_them": 1.01, "structure_Å": "Mo 0.00 0.00 0.00; Cl 0.46 1.42 -2.22; Cl -2.12 0.76 -0.46; Cl 2.26 -0.53 -0.06; Cl -0.35 -1.77 -1.41; Cl -0.54 -1.30 1.77; C 0.93 1.34 2.69; H 1.72 0.63 2.43; H 0.29 0.89 3.46; H 1.37 2.29 3.07; N 0.10 1.62 1.51; C -1.00 2.55 1.81; H -0.60 3.42 2.35; H -1.48 2.86 0.88; H -1.74 2.02 2.43; N 0.81 1.89 0.36; H 0.50 2.15 -0.90; H 1.81 1.83 0.50"}], "lowest_complexes_found": [{"what": "the reactants' complex", "enthalpy_over_the_free_reactants_at_298_K_kJ_mol": {"ωB97M-V": -113.7, "PW6B95-D3(BJ)": -107.6, "PBE0-D3(BJ)": -106.8, "r²SCAN-D4": -105.6, "range": "8.1 kJ/mol, 7% of their mean size", "signs": "agree"}, "entropy_at_298_K_J_mol_K": -199.5, "parting": ["Mo–Cl 2.32 Å, order 1.02", "H–N 1.02 Å, order 0.91"], "forming": ["Mo–N 2.14 Å, order 0.56; summed over that group's 2 donor atoms, 1.04", "H–Cl 2.80 Å, order 0.00"], "charge_on_the_first_reactants_atoms_e": -0.52, "spin_on_them": 0.99}]}], "rates": {"°C": [100, 200, 300, 400], "log10_rate_constant_cm3_per_molecule_and_s": {"ωB97M-V": [-10.0, -11.1, -11.9, -12.4], "PW6B95-D3(BJ)": [-10.4, -11.6, -12.3, -12.7], "PBE0-D3(BJ)": [-9.8, -10.9, -11.7, -12.3], "r²SCAN-D4": [-9.6, -10.5, -11.4, -12.0], "range": [0.8, 1.1, 0.9, 0.7]}, "ωB97M-V_log10_chance_per_collision": [-0.5, -1.7, -2.5, -3.1], "ωB97M-V_limited_at_300_°C_by": "a saddle", "ωB97M-V_tunnelling_factor_at_the_highest_saddle": [1.0, 1.0, 1.0, 1.0]}, "doubts": ["Some of these results are doubtful; see the notes after them."], "notes_on_the_results": {"doubts": ["Its highest saddle lies below the free reactants in electronic energy, where transition-state theory overstates the rate. No barrier was sought on the way into the complex before it."]}, "run_times": ["search over shapes, conformers and spins, with the learned potential OrbMol-v2, 4 runs (2 to 16 atoms): 10 to 65 s each on 4 vCPUs (AMD EPYC, Intel Xeon).", "ωB97X-D3(BJ) relaxations and vibrations, and single points in four functionals, in PySCF, 2 runs (6 to 16 atoms): 1,621 to 4,038 s each on 16 vCPUs (AMD EPYC).", "ωB97X-D3(BJ) relaxations and vibrations, and single points in four functionals, in PySCF, 2 runs (2 to 12 atoms): 8 to 291 s each on 4 vCPUs (AMD EPYC).", "search for a reaction's path, with the learned potential OrbMol-v2, 2 runs (18 atoms): 629 to 675 s each on 16 vCPUs (AMD EPYC).", "ωB97X-D3(BJ) saddle search and vibrations, and single points in four functionals, in PySCF (18 atoms): 3,324 s on 16 vCPUs (AMD EPYC).", "ωB97X-D3(BJ) relaxation of a complex, its vibrations, and single points in four functionals, in PySCF (18 atoms): 3,423 s on 16 vCPUs (AMD EPYC)."]}